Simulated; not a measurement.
{"material": "Fd-3m SrPd₂(110) on Fd-3m La₂Hf₂O₇(110)", "family": "metals on semiconductors and insulators", "design": {"substrate": "La2Hf2O7", "film": "SrPd2", "fit": 1}, "method": "One abrupt interface between two stoichiometric slabs in vacuum, at 0 K, with the film strained to the substrate. The bulk runs that line the slabs up are on that build too, but HSE06's edges are from an earlier one, and keep the places that they have there against the middle of r²SCAN+rVV10's gap. Indices are on the axes of each space group's standard setting. Each crystal was relaxed beforehand in r²SCAN+rVV10 in VASP. The learned potential PET-MAD ranked its faces and endings, and with D3 chose the arrangement, and but for magnetic metals and some other magnets set the film's thinning and inner displacements and each slab's far face, which DFT holds as they are. On earlier builds of our DFT code (PAW, 480 eV, dipole correction), r²SCAN+rVV10 first relaxed up to 6 Å on each side of the interface, and the same atoms of each slab alone, for up to three pairs of endings. The values are those of the pair with the highest work of separation less the cost of its two cuts, which is the potential's less what the bare slabs gain in DFT. Band edges are those of the unstrained bulk crystals in HSE06, plus any spin–orbit shift, lined up by the atoms' potentials in each slab's middle, and followed to the interface along any field there. The spin–orbit shifts of La₂Hf₂O₇ are from r²SCAN in VASP.", "check_against_measurements": {"summary": "The barriers were compared with published measurements on 249 pairs, whatever face was measured and with a pair's two barriers related by its measured gap, and were 0.45 eV off for electrons and 0.53 for holes (root mean square), with the largest misses on wide gaps. Their differences between two substrates under one metal beat predicting none, though for electrons only narrowly without the gaps of over 5 eV, but those between two metals on one substrate didn't: they were 0.44 eV off against 0.38, though 70% of those measured at 0.2 eV or more had the right sign. The works were compared with those of 62 pairs, mostly from liquid drops on ceramics or glass and then raised by 28% (the median by which the solid metals' calculated surface energies exceed their liquids' measured surface tensions), and were 0.76 J/m² too high on average, most of all on nitrides, SiC and diamond, and their differences were worse than predicting none (1.04 against 0.54 J/m²). The dipole is unchecked. Where two metals' barriers were calculated to differ by 0.65 eV or more, the measured difference was typically a third of that, so a ranking of metals is the calculation's, and may not hold in real contacts. The 25 electron barriers that were calculated at 0.6 eV or less, with 1.5 eV or more for holes, were 0.5 eV too low on average. About a fifth of the library was added after this comparison: most of its magnets, ordered alloys and semimetals, every crystal of over 24 atoms, and those with Pr, Nd or a noble gas. Eleven electron barriers with those metals, seven of them Cr's, were then 0.77 eV off, or 0.43 without Cr on BN, which was 2.2 eV too low. Three more were stopped unfinished.", "properties": {"electron barrier": {"bar": "missed, with an error in a change of substrate of 0.63 eV, against a bar of 0.40 and 1.31 for predicting no change", "least_change_taken_as_resolved": "0.65 eV"}, "hole barrier": {"bar": "missed, with an error in a change of substrate of 0.80 eV, against a bar of 0.40 and 1.71 for predicting no change", "least_change_taken_as_resolved": "0.8 eV"}}, "failed": {"a barrier's change between two metals on one substrate": "an error of 0.44 eV, against a bar of 0.40 and 0.38 for predicting no change", "work of separation": "an error in a change of 1.04 J/m², against a bar of 0.45 and 0.54 for predicting no change"}}, "known_limit": "Against measurements of liquid metals on crystals with a gap, this method's works of separation did worse than predicting no change. They are those of ideal, clean faces, and can be many times the measured ones, above all on diamond, SiC and nitrides. Our DFT code often warns that a k-mesh, which is shifted off Γ, lacks the crystal's symmetry. For 107 bulk crystals with that warning, the HSE06 gaps were within 0.1 eV of VASP's. Its effect on the slabs is untested.", "warnings": ["Nothing tests how far the two crystals would react in time, or whether this interface could be grown. Other faces, endings or oxygen contents can give very different values."], "caution": "Some of these results are doubtful; see the notes after them.", "substrate": {"formula": "La2Hf2O7", "space_group": "Fd-3m", "lattice_lengths_A": [10.736, 10.736, 10.736], "face": "(110)", "cells_in_the_ending": 1, "outer_planes_before_relaxing": "O₂, LaHf at 0.3 Å, O₂ at 0.7 Å, La₂Hf₂O₆ at 2.2 Å (the cut goes through a plane of O₄, and leaves it partly filled, with O₂)", "on_the_relaxed_bare_face": "each element's outermost atom lies at a depth of 0.0 Å for O, 0.2 Å for La and 0.3 Å for Hf", "hse06_gap_eV": 5.9, "r2scan_rvv10_gap_without_spin_orbit_coupling_eV": 4.76, "spin_orbit_coupling_included": true, "bare_ionisation_energy_eV": 6.62, "bare_electron_affinity_eV": 0.72}, "film": {"formula": "SrPd2", "space_group": "Fd-3m", "lattice_lengths_A": [7.834, 7.834, 7.834], "face": "(110)", "cells_in_the_ending": 1, "outer_planes_before_relaxing": "Pd, Sr₂Pd₂ at 1.4 Å, Pd₂ at 2.8 Å (the cut goes through a plane of Pd₂, and leaves it partly filled, with Pd)", "on_the_relaxed_bare_face": "each element's outermost atom lies at a depth of 0.0 Å for Pd and 0.8 Å for Sr", "note": "The lattice lengths are the unstrained crystal's, and the bare levels the strained film's.", "bare_work_function_eV": 3.5}, "fit": "2 cells of SrPd₂(110) on 1 of La₂Hf₂O₇(110), with [001] along [1-10], in 81.5 Å² and 170 atoms; the film is strained by −3.1% and −3.1% in the plane and +3.5% along its normal", "values": {"electron_barrier_eV": 1.74, "hole_barrier_eV": 4.16, "work_of_separation_J_per_m2": 1.08, "shortest_distance_across_A": 2.21, "interface_dipole_eV": 1.04}, "standard_errors": {}, "definitions": {"electron_barrier_eV": "The substrate's conduction edge less the Fermi level.", "hole_barrier_eV": "The Fermi level less the substrate's valence edge.", "work_of_separation_J_per_m2": "The energy to part the interface into two relaxed slabs, with the film still strained.", "shortest_distance_across_A": "The shortest distance between an atom of the substrate and one of the film.", "interface_dipole_eV": "How far joining raises the film's levels against the substrate's, from where a common vacuum level puts them."}, "search": ["the learned potential PET-MAD, with D3's dispersion, relaxed 30 placings of 3 pairs of endings, and has a work of separation of 1.12 J/m² for this one", "La₂Hf₂O₇ ends, before relaxing and in one cell of its face, in O₂, LaHf at 0.3 Å, O₂ at 0.7 Å, La₂Hf₂O₆ at 2.2 Å (the cut goes through a plane of O₄, and leaves it partly filled, with O₂)", "SrPd₂ ends, before relaxing and in one cell of its face, in Pd, Sr₂Pd₂ at 1.4 Å, Pd₂ at 2.8 Å (the cut goes through a plane of Pd₂, and leaves it partly filled, with Pd)"], "other_endings": ["in the same DFT with SrPd₂ ending in Pd₂, Sr₂Pd₂ at 1.4 Å, Pd₂ at 2.8 Å, which ranks 0.05 J/m² behind: electron barrier 1.98 eV, hole barrier 3.92 eV, dipole +1.18 eV and work of separation 1.08 J/m², with a bare work function of 3.88 eV for SrPd₂ and Pd–O nearest across (its joined cell's furthest atom, of Sr, moved 0.99 Å)", "in the same DFT with SrPd₂ ending in Sr₂Pd₂, Pd₂ at 1.4 Å, Sr₂Pd₂ at 2.8 Å, which ranks 0.21 J/m² behind: electron barrier 1.32 eV, hole barrier 4.58 eV, dipole +0.80 eV and work of separation 0.92 J/m², with a bare work function of 2.85 eV for SrPd₂ and Sr–O nearest across (its joined cell's furthest atom, of Sr, moved 0.95 Å)"], "bonding": "shortest distance across 2.21 Å (Pd–O, the film's atom first); contacts within 1.17 times their covalent radii and 0.7 Å of both atoms' shortest: Pd–O 2.5 per nm² at 2.21–2.28 Å, Sr–O 4.9 per nm² at 2.47–2.56 Å, Pd–La 2.5 per nm² at 2.92–3.26 Å", "structure": {"cell_A": [[7.592, 0.0, 0.0], [0.0, 10.736, 0.0], [0.0, 0.0, 48.0]], "symbols": "O O La Hf O O La La Hf Hf O O O O O O O O O O La La Hf Hf O O O O La La Hf Hf O O O O O O O O O O La La Hf Hf O O O O La La Hf Hf O O O O O O O O O O La La Hf Hf O O O O La La Hf Hf O O O O O O O O O O La La Hf Hf O O O O La La Hf Hf O O O O O O O O La Hf O O Pd Sr Sr Pd Pd Pd Pd Sr Sr Pd Pd Pd Pd Sr Sr Pd Pd Pd Pd Sr Sr Pd Pd Pd Pd Sr Sr Pd Pd Pd Pd Sr Sr Pd Pd Pd Pd Sr Sr Pd Pd Pd Pd Sr Sr Pd Pd Pd Pd Sr Sr Pd Pd Pd Pd Sr Sr Pd Pd Pd", "substrate_atoms": 110, "positions_from_the_learned_potential_A": [[5.9, 8.11, 6.8], [1.69, 8.11, 6.8], [3.79, 9.57, 7.01], [7.59, 9.23, 7.14], [1.48, 0.01, 7.36], [6.12, 0.01, 7.36], [1.92, 6.7, 8.77], [5.67, 6.7, 8.77], [1.8, 1.2, 8.96], [5.79, 1.2, 8.96], [3.79, 8.3, 8.82], [0.0, 5.51, 8.91], [0.0, 2.12, 8.89], [3.8, 0.72, 8.64], [0.0, 8.55, 8.95], [3.8, 5.18, 8.88], [1.58, 10.7, 10.46], [2.26, 2.7, 10.32], [5.34, 2.7, 10.32], [6.01, 10.7, 10.46], [7.59, 4.04, 10.62], [3.8, 9.26, 10.86], [7.59, 9.32, 10.85], [3.79, 4.1, 10.65], [6.01, 8.07, 11.13], [5.35, 5.36, 11.15], [2.24, 5.36, 11.15], [1.58, 8.07, 11.14], [5.69, 1.34, 12.67], [1.9, 1.34, 12.67], [5.69, 6.71, 12.67], [1.9, 6.71, 12.67], [7.59, 2.68, 12.67], [3.8, 10.74, 12.67], [3.8, 7.57, 12.67], [0.0, 5.85, 12.67], [3.8, 3.16, 12.67], [0.0, 10.26, 12.67], [5.35, 5.37, 14.23], [6.03, 8.05, 14.23], [1.56, 8.05, 14.23], [2.24, 5.37, 14.23], [3.8, 9.39, 14.57], [0.0, 4.03, 14.57], [3.8, 4.03, 14.57], [0.0, 9.39, 14.57], [2.24, 2.68, 14.91], [1.56, 10.74, 14.91], [6.03, 10.74, 14.91], [5.35, 2.68, 14.91], [1.9, 6.71, 16.47], [5.69, 6.71, 16.47], [1.9, 1.34, 16.47], [5.69, 1.34, 16.47], [3.8, 8.05, 16.47], [0.0, 5.37, 16.47], [0.0, 2.2, 16.47], [3.8, 0.48, 16.47], [0.0, 8.53, 16.47], [3.8, 4.89, 16.47], [1.56, 0.0, 18.02], [2.24, 2.68, 18.02], [5.35, 2.68, 18.02], [6.03, 0.0, 18.02], [0.0, 4.03, 18.36], [3.8, 9.39, 18.36], [0.0, 9.39, 18.36], [3.8, 4.03, 18.36], [6.03, 8.05, 18.7], [5.35, 5.37, 18.7], [2.24, 5.37, 18.7], [1.56, 8.05, 18.7], [5.67, 1.42, 20.21], [1.91, 1.4, 20.2], [5.7, 6.67, 20.24], [1.89, 6.68, 20.23], [7.59, 2.72, 20.33], [3.8, 0.01, 20.28], [3.79, 7.55, 20.27], [0.0, 5.86, 20.25], [3.81, 3.19, 20.31], [0.03, 10.33, 20.25], [5.39, 5.38, 21.85], [6.04, 8.14, 21.65], [1.57, 8.07, 21.8], [2.23, 5.36, 21.79], [3.89, 9.24, 22.09], [7.57, 4.07, 22.34], [3.81, 4.12, 22.28], [7.58, 9.35, 22.03], [2.24, 2.74, 22.62], [1.58, 10.69, 22.53], [6.01, 0.0, 22.5], [5.34, 2.74, 22.67], [1.98, 6.74, 23.94], [5.62, 6.54, 24.41], [1.83, 1.27, 23.92], [5.75, 1.24, 23.99], [3.96, 8.24, 24.15], [0.06, 5.49, 24.14], [7.59, 2.13, 24.13], [3.78, 0.75, 24.29], [7.44, 8.52, 23.94], [3.76, 5.15, 24.05], [1.47, 0.17, 25.71], [6.11, 10.73, 25.61], [3.62, 9.64, 26.06], [0.08, 9.33, 25.67], [6.57, 8.05, 26.7], [1.71, 8.12, 25.96], [5.21, 1.21, 41.2], [0.7, 1.21, 40.42], [5.93, 3.9, 40.16], [3.23, 10.59, 39.85], [3.23, 2.57, 39.85], [1.24, 9.26, 38.67], [5.18, 1.21, 38.53], [4.2, 3.89, 37.15], [2.21, 1.21, 37.2], [7.04, 2.56, 37.17], [7.04, 10.6, 37.17], [5.13, 1.21, 35.75], [1.33, 9.26, 35.75], [0.41, 1.21, 34.32], [6.05, 9.26, 34.32], [3.23, 10.6, 34.32], [3.23, 2.55, 34.32], [1.32, 9.26, 32.92], [5.12, 1.23, 32.92], [4.13, 9.26, 31.58], [2.16, 1.25, 31.35], [7.04, 2.57, 31.49], [7.03, 10.61, 31.55], [5.23, 1.24, 30.11], [1.28, 9.32, 30.03], [0.88, 1.34, 27.86], [6.11, 9.17, 28.88], [3.29, 10.61, 28.81], [3.36, 2.57, 28.71], [5.41, 1.03, 27.46], [5.21, 6.58, 41.2], [0.7, 6.58, 40.42], [5.93, 9.26, 40.16], [3.23, 5.22, 39.85], [3.23, 7.94, 39.85], [1.24, 3.9, 38.67], [5.18, 6.58, 38.53], [4.2, 9.26, 37.15], [2.21, 6.58, 37.2], [7.04, 7.92, 37.17], [7.04, 5.23, 37.17], [5.13, 6.58, 35.75], [1.33, 3.89, 35.75], [0.41, 6.58, 34.32], [6.05, 3.89, 34.32], [3.23, 5.24, 34.32], [3.23, 7.92, 34.32], [1.33, 3.9, 32.9], [5.13, 6.56, 32.93], [4.19, 3.89, 31.47], [2.12, 6.55, 31.32], [7.02, 7.92, 31.53], [7.03, 5.22, 31.45], [5.13, 6.53, 30.16], [1.27, 3.88, 29.91], [0.86, 6.68, 27.76], [5.99, 3.94, 28.47], [3.26, 5.21, 28.69], [3.25, 7.97, 28.85], [5.06, 6.61, 27.39]], "relaxed_positions_A": [[5.9, 8.11, 6.8], [1.69, 8.11, 6.8], [3.79, 9.57, 7.01], [7.59, 9.23, 7.14], [1.48, 0.01, 7.36], [6.12, 0.01, 7.36], [1.92, 6.7, 8.77], [5.67, 6.7, 8.77], [1.8, 1.2, 8.96], [5.79, 1.2, 8.96], [3.79, 8.3, 8.82], [0.0, 5.51, 8.91], [0.0, 2.12, 8.89], [3.8, 0.72, 8.64], [0.0, 8.55, 8.95], [3.8, 5.18, 8.88], [1.58, 10.7, 10.46], [2.26, 2.7, 10.32], [5.34, 2.7, 10.32], [6.01, 10.7, 10.46], [7.59, 4.04, 10.62], [3.8, 9.26, 10.86], [7.59, 9.32, 10.85], [3.79, 4.1, 10.65], [6.01, 8.07, 11.13], [5.35, 5.36, 11.15], [2.24, 5.36, 11.15], [1.58, 8.07, 11.14], [5.69, 1.34, 12.67], [1.9, 1.34, 12.67], [5.69, 6.71, 12.67], [1.9, 6.71, 12.67], [7.59, 2.68, 12.67], [3.8, 10.74, 12.67], [3.8, 7.57, 12.67], [0.0, 5.85, 12.67], [3.8, 3.16, 12.67], [0.0, 10.26, 12.67], [5.35, 5.37, 14.23], [6.03, 8.05, 14.23], [1.56, 8.05, 14.23], [2.24, 5.37, 14.23], [3.8, 9.39, 14.57], [0.0, 4.03, 14.57], [3.8, 4.03, 14.57], [0.0, 9.39, 14.57], [2.24, 2.68, 14.91], [1.56, 10.74, 14.91], [6.03, 10.74, 14.91], [5.35, 2.68, 14.91], [1.9, 6.71, 16.47], [5.69, 6.71, 16.47], [1.9, 1.34, 16.47], [5.69, 1.34, 16.47], [3.8, 8.05, 16.47], [0.0, 5.37, 16.47], [0.0, 2.2, 16.47], [3.8, 0.48, 16.47], [0.0, 8.53, 16.47], [3.8, 4.89, 16.47], [1.56, 0.0, 18.02], [2.24, 2.68, 18.02], [5.35, 2.68, 18.02], [6.03, 0.0, 18.02], [0.0, 4.03, 18.36], [3.8, 9.39, 18.36], [0.0, 9.39, 18.36], [3.8, 4.03, 18.36], [6.03, 8.05, 18.7], [5.35, 5.37, 18.7], [2.24, 5.37, 18.7], [1.56, 8.05, 18.7], [5.67, 1.41, 20.25], [1.92, 1.41, 20.24], [5.7, 6.67, 20.26], [1.89, 6.68, 20.24], [7.59, 2.72, 20.32], [3.8, 0.01, 20.29], [3.79, 7.55, 20.26], [0.0, 5.87, 20.23], [3.81, 3.18, 20.29], [0.02, 10.32, 20.25], [5.38, 5.35, 21.82], [6.04, 8.16, 21.62], [1.59, 8.06, 21.82], [2.22, 5.35, 21.79], [3.91, 9.26, 22.14], [7.56, 4.06, 22.36], [3.81, 4.12, 22.28], [7.59, 9.34, 22.04], [2.25, 2.71, 22.58], [1.57, 10.7, 22.52], [6.04, 0.0, 22.52], [5.34, 2.72, 22.64], [1.96, 6.71, 23.97], [5.62, 6.49, 24.54], [1.85, 1.27, 23.92], [5.75, 1.25, 24.01], [3.97, 8.18, 24.16], [0.04, 5.47, 24.14], [7.6, 2.12, 24.09], [3.78, 0.64, 24.2], [7.43, 8.5, 23.93], [3.76, 5.12, 24.05], [1.47, 0.16, 25.68], [6.12, 10.7, 25.58], [3.61, 9.61, 26.07], [0.09, 9.32, 25.66], [6.56, 8.08, 26.69], [1.71, 8.09, 25.95], [5.18, 1.21, 41.22], [0.67, 1.22, 40.44], [5.9, 3.9, 40.18], [3.2, 10.59, 39.87], [3.2, 2.57, 39.87], [1.21, 9.27, 38.68], [5.16, 1.21, 38.55], [4.18, 3.9, 37.16], [2.18, 1.21, 37.22], [7.01, 2.56, 37.19], [7.01, 10.6, 37.19], [5.1, 1.21, 35.77], [1.31, 9.26, 35.77], [0.38, 1.21, 34.34], [6.02, 9.26, 34.33], [3.2, 10.61, 34.33], [3.2, 2.55, 34.33], [1.31, 9.26, 32.92], [5.08, 1.23, 32.91], [4.12, 9.27, 31.59], [2.14, 1.24, 31.36], [7.01, 2.58, 31.5], [6.99, 10.62, 31.57], [5.21, 1.25, 30.08], [1.24, 9.32, 30.04], [0.84, 1.37, 27.82], [6.1, 9.22, 28.88], [3.26, 10.62, 28.79], [3.34, 2.58, 28.67], [5.29, 1.12, 27.36], [5.18, 6.58, 41.22], [0.67, 6.58, 40.44], [5.9, 9.27, 40.18], [3.2, 5.23, 39.87], [3.2, 7.94, 39.87], [1.21, 3.9, 38.68], [5.16, 6.58, 38.55], [4.18, 9.27, 37.16], [2.18, 6.58, 37.22], [7.01, 7.93, 37.19], [7.01, 5.24, 37.19], [5.1, 6.58, 35.77], [1.31, 3.9, 35.77], [0.38, 6.58, 34.34], [6.02, 3.9, 34.33], [3.2, 5.24, 34.33], [3.2, 7.92, 34.33], [1.32, 3.9, 32.9], [5.1, 6.56, 32.94], [4.17, 3.89, 31.48], [2.11, 6.56, 31.35], [6.99, 7.92, 31.54], [7.01, 5.22, 31.48], [5.1, 6.53, 30.17], [1.25, 3.88, 29.93], [0.83, 6.71, 27.8], [6.02, 3.95, 28.52], [3.24, 5.21, 28.66], [3.25, 7.98, 28.86], [5.08, 6.61, 27.43]], "largest_force_eV_per_A": 0.027}, "notes_on_the_results": {"warnings": ["La₂Hf₂O₇'s bare levels, and so the dipole, are those of its partly filled plane, and may be far from a real surface's. So may the line-up, where the crystals hardly bond."]}, "run_times": ["structure search with the learned potential PET-MAD and D3 (170 atoms): 619 s on 16 vCPUs (AMD EPYC).", "r²SCAN+rVV10 potentials and edges of a bulk crystal in our DFT code (22 atoms): 9 s on 16 vCPUs (AMD EPYC).", "HSE06 band edges of a bulk crystal in our DFT code (22 atoms): 20 s on 60 vCPUs (AMD EPYC).", "r²SCAN+rVV10 relaxation of a slab in our DFT code, 5 runs (60 to 170 atoms): 73 to 1,385 s each on 16 vCPUs (AMD EPYC, Intel Xeon).", "r²SCAN+rVV10 single point of a slab in our DFT code, 3 runs (170 atoms): 322 to 418 s each on 60 vCPUs (Intel Xeon).", "r²SCAN+rVV10 single point of a slab in our DFT code, 2 runs (60 to 110 atoms): 105 to 277 s each on 16 vCPUs (AMD EPYC, Intel Xeon).", "r²SCAN+rVV10 relaxation of a slab in our DFT code (60 atoms): 926 s on 16 vCPUs (Intel Xeon).", "r²SCAN+rVV10 single point of a slab in our DFT code, 2 runs (60 atoms): 311 to 340 s each on 16 vCPUs (Intel Xeon).", "r²SCAN+rVV10 relaxation of a slab in our DFT code (60 atoms): 338 s on 16 vCPUs (Intel Xeon).", "r²SCAN+rVV10 single point of a slab in our DFT code, 3 runs (170 atoms): 278 to 919 s each on 32 vCPUs (AMD EPYC, Intel Xeon).", "r²SCAN+rVV10 single point of a slab in our DFT code, 5 runs (60 to 110 atoms): 72 to 413 s each on 16 vCPUs (AMD EPYC, Intel Xeon).", "potentials and band edges of a bulk crystal in our DFT code, in r²SCAN+rVV10 (22 atoms): 9 s on 16 vCPUs (Intel Xeon).", "r²SCAN+rVV10 relaxation of a slab in our DFT code (60 atoms): 218 s on 8 vCPUs (Intel Xeon).", "HSE06 band edges of La₂Hf₂O₇, at listed points and over the zone, in our DFT code (22 atoms): 41 s on 16 vCPUs (AMD EPYC)."]}